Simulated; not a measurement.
{"title": "Diffusion of Ge through hexagonal MoC, as an interstitial", "series": ["Ge in conducting carbides, between the sites", "Guests in hexagonal MoC, between the sites"], "method": "Plane-wave PAW DFT in our DFT code, in a neutral periodic cell of the ideal crystal, of fixed size, at 0 K, with no zero-point energy or spin–orbit coupling. The learned potential PET-OMat-S 1.0 proposed starting structures, and gives none of the values. r²SCAN relaxed them with quicker settings: a 2×2×2 k-mesh, a smearing of 0.2 eV, coarser grids, larger cores for a host's late metals, and plane waves that fade out around 390 eV. r²SCAN's energies are single points at those structures, on a 6×6×6 mesh (interpolated from a coarser one) with that cutoff at 450 eV and a search for lower electronic and magnetic states, and are extrapolated from a smearing of 0.1 eV to none. PBEsol, RPBE and optB86b-vdW gave single points on the coarse mesh, with spin only where r²SCAN has moments and with those structures stretched to each one's own lattice, and take r²SCAN's correction for the mesh.", "search": "The potential found 11 forms and tried 78 paths between them. r²SCAN then made 23 relaxations, screened the saddles that could matter by single points, and made 16 climbing-image elastic bands, from bent starts. No saddle's vibrations were calculated. The search lets the guest push out a host atom that stays near, but adds no other defect to the ideal crystal. This is diffusion through the perfect lattice, while in a real film grain boundaries are often much faster.", "definitions": "The migration barrier is the highest saddle of the lowest path found on which the guest can travel without end, over the defect's lowest form. The highest saddle over the guest's own element is the solution energy plus the barrier. The guest comes from diamond-cubic Ge. The host's formation energy takes its carbon from diamond. A relaxation volume is by how much the defect would swell the crystal at a fixed shape (which the bulk modulus also assumes), and directions are on the conventional cell's three axes.", "known_errors": "Interstitials' barriers in compounds haven't been checked against measurements. In tests, a final mesh 1.6 times as dense moved 9 barriers by 0.01 eV on average (0.4% of their size, and 0.03 eV at most), and 21 vacancies' formation energies by 0.03 eV on average (1.4% of their size, and 0.13 eV at most). Cells of twice the size moved 14 barriers by 0.09 eV on average (3.0% of their size, and 0.39 eV at most), and 12 vacancies' formation energies by 0.07 eV on average (2.3% of their size, and 0.29 eV at most). VASP in our DFT code's place moved 7 barriers by 0.01 eV on average (0.3% of their size, and 0.02 eV at most), and 4 vacancies' formation energies by 0.01 eV on average (0.3% of their size, and 0.02 eV at most). The search can miss a lower path or form. Of 53 routes that a test searched again, twice as hard and with other potentials, 4 ended with a saddle or a resting form over 0.1 eV lower, and 2 with one that much higher, by up to 23% of the barrier. ", "host": {"name": "hexagonal MoC", "structure": "WC type", "space_group": "P-6m2 (187)", "r²SCAN lattice constants, Å": [2.912, 2.912, 2.817], "r²SCAN bulk modulus, GPa": 365, "supercell": "128 sites, at least 11.27 Å from their images", "formation energy, eV per atom": {"r²SCAN": -0.21, "PBEsol": -0.23, "RPBE": -0.18, "optB86b-vdW": -0.23}, "r²SCAN mean Bader charges, e": {"Mo": 1.34, "C": -1.34}, "r²SCAN chemical potentials, in eV from the pure elements'": {"Mo-rich": {"Mo": 0.0, "C": -0.43}, "C-rich": {"Mo": -0.43, "C": 0.0}}}, "values": {"migration barrier, eV": {"r²SCAN": 1.63, "PBEsol": 1.73, "RPBE": 1.56, "optB86b-vdW": 1.64}, "solution energy, eV": {"r²SCAN": 7.19, "PBEsol": 6.73, "RPBE": 7.0, "optB86b-vdW": 6.96}, "highest saddle over the guest's own element, eV": {"r²SCAN": 8.83, "PBEsol": 8.46, "RPBE": 8.56, "optB86b-vdW": 8.6}, "directions": "That barrier is for travel within the (0 0 1) plane or any equivalent.", "migration barrier in all three dimensions (an upper bound), eV": {"r²SCAN": 4.53, "PBEsol": 5.04, "RPBE": 4.47, "optB86b-vdW": 4.67}, "with the guest never resting on a host atom's site": {"lowest such form over the lowest of all, eV": {"r²SCAN": 0.64, "PBEsol": 1.01, "RPBE": 0.84, "optB86b-vdW": 0.87}, "migration barrier from that form, eV": {"r²SCAN": 3.86, "PBEsol": 3.99, "RPBE": 3.58, "optB86b-vdW": 3.77}}, "agreement": "r²SCAN, PBEsol, RPBE and optB86b-vdW put the migration barrier from 1.56 to 1.73 eV, a spread of 10% of r²SCAN's value."}, "rates": {"about": "Each is log₁₀ of a rate in s⁻¹, as ν exp(−E/kT) with that functional's energy. ν is 5.9 THz, the frequency in a sine-shaped well of the limiting hop's r²SCAN height, length and mass. That leaves out the entropy and the number of equivalent hops, which can add two or more decades, and an error of 0.1 eV is 0.75 decades at 400 °C.", "one interstitial's passages over the highest saddle": {"100 °C": {"r²SCAN": -9.3, "PBEsol": -10.6, "RPBE": -8.3, "optB86b-vdW": -9.4}, "400 °C": {"r²SCAN": 0.5, "PBEsol": -0.2, "RPBE": 1.1, "optB86b-vdW": 0.5}, "800 °C": {"r²SCAN": 5.1, "PBEsol": 4.7, "RPBE": 5.4, "optB86b-vdW": 5.1}}}, "the lowest form, in r²SCAN": {"form": "The guest is on a site of C, 0.16 Å from its centre. An atom of C (2.0 Å from the guest) lies off the sites, 1.57 Å from an atom of C.", "guest's nearest atoms' distances, Å": {"C": [2.01], "Mo": [2.27, 2.28, 2.39, 2.39, 2.4, 2.4]}, "guest's Bader charge, e": -0.04, "guest's Bader volume, Å³": 11.1, "guest's moment, μB": 0.0, "relaxation volume, Å³": 16.0, "atoms around the guest (x y z from it, Å)": "C 1.74 -1.00 0.00; Mo -1.46 0.85 1.52; Mo -1.46 0.85 -1.52; Mo 0.12 -1.86 -1.50; Mo 0.12 -1.86 1.50; Mo 1.67 0.83 -1.50; Mo 1.67 0.83 1.50; C -2.82 -0.05 0.00; C -1.36 2.47 0.00; C 0.13 -0.07 2.84; C 0.13 -0.07 -2.84; C -1.31 -2.62 0.00; C 1.61 2.45 0.00; C 3.04 -0.13 0.00; C 1.63 -2.57 0.00"}, "the highest saddle, in r²SCAN": {"on a hop in which": "an atom of C moves 1.76 Å and the guest moves 1.61 Å", "guest's nearest atoms' distances, Å": {"C": [2.01, 2.01, 2.13], "Mo": [2.28, 2.28, 2.32, 2.32, 2.55, 2.55]}, "guest's Bader charge, e": 0.25, "guest's Bader volume, Å³": 10.2, "guest's moment, μB": 0.0, "relaxation volume, Å³": 17.3, "atoms around the guest (x y z from it, Å)": "C -1.55 1.28 0.00; C 1.56 1.27 0.00; C 1.08 -1.83 0.00; Mo -1.63 -0.46 -1.52; Mo -1.63 -0.46 1.52; Mo 1.66 -0.47 1.55; Mo 1.66 -0.47 -1.55; Mo 0.01 2.10 -1.45; Mo 0.01 2.10 1.45; C 0.01 -1.32 -2.83; C 0.01 -1.32 2.83; C -2.94 -1.30 0.00; C 3.01 -1.33 0.00; Mo 0.03 -3.02 1.42; Mo 0.03 -3.02 -1.42; C -1.47 1.23 -2.85; C -1.47 1.23 2.85; C 1.49 1.24 -2.85; C 1.49 1.24 2.85"}, "path": {"about": "Energies here are r²SCAN's with the quicker settings, over form A, which is the lowest with the final ones. These hops can be repeated without end, and each round advances the guest by 2.91 Å along [1 1 0] on average.", "forms": {"A": {"energy, eV": 0.0, "form": "The guest is on a site of C, 0.16 Å from its centre. An atom of C (2.0 Å from the guest) lies off the sites, 1.57 Å from an atom of C."}, "B": {"energy, eV": 0.62, "form": "The guest lies off the sites, 1.68 Å from the nearest."}}, "hops": [{"from": "A", "to": "B", "in which": "an atom of C moves 1.76 Å and the guest moves 1.61 Å", "top, eV": 1.63}, {"from": "B", "to": "A", "in which": "an atom of C moves 1.76 Å and the guest moves 1.61 Å", "top, eV": 1.63}]}, "run_times": ["r²SCAN relaxation of the perfect supercell, in our DFT code (128 atoms): 54 s on 16 vCPUs (AMD EPYC).", "r²SCAN single points at the full cutoff, on the fine mesh with a search for lower electronic states, and on the coarse mesh, in our DFT code (128 atoms): 450 s on 16 vCPUs (AMD EPYC).", "single points in PBEsol, RPBE, optB86b-vdW, in our DFT code (128 atoms): 96 s on 8 vCPUs (AMD EPYC).", "relaxations of a reference crystal or molecule in each functional, in our DFT code, 8 runs (1 to 8 atoms): 5 to 20 s each on 8 vCPUs (AMD EPYC).", "a search for forms and paths with the learned potential PET-OMat-S 1.0, which only proposes structures (129 atoms): 1,415 s on 8 vCPUs (Intel Xeon).", "a stretch of the search for the lowest path, which is many r²SCAN relaxations and elastic bands, in our DFT code (129 atoms): 468 s on one H100.", "r²SCAN single points at the full cutoff, on the fine mesh with a search for lower electronic states, and on the coarse mesh, in our DFT code, 6 runs (129 atoms): 28 to 32 s each on one H100.", "single points in PBEsol, RPBE, optB86b-vdW, in our DFT code (129 atoms): 31 s on one H100."]}